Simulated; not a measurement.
{"film": "amorphous In–Ga–Zn oxide (In:Ga:Zn = 1:3:2)", "defect": "an oxygen vacancy", "series": "Oxygen vacancies in amorphous In–Ga–Zn oxide (In:Ga:Zn = 1:3:2), from site to site", "method": "Plane-wave PAW DFT in our DFT code, at the one k-point (¼, ¼, ¼) and at the film's own fixed lattice. r²SCAN found the structures, with the middle of a smooth cutoff at 330 eV in the searches and then at 540 eV. HSE06, DD-PBE0 and HISS are single points at those structures, at 510 eV. DD-PBE0 has 1/ε∞ = 0.294 of exact exchange, by the film's calculated ε∞, and HISS is a double range-separated hybrid. An even number of electrons was relaxed without spin, and then tested for a lower magnetic state in r²SCAN, but in the hybrids only at saddles with a narrow gap. \"HSE06, relaxed\" is no single point, but has each structure converged again in HSE06. At each charge DFT relaxed starting structures about the site, and for a full shell that stayed there a learned potential proposed more. The lowest form at the site was taken, which needn't be the lowest in the cell. Where hops were searched, it then settled, step by step, into any lower minimum that it reaches with its electrons kept, either over less than 0.2 eV or, if that minimum is no hop away, by a way no higher than its lowest hop. Values are for the settled form unless they say otherwise. A vacancy lies at that O site of the perfect film which is left over when all O are matched to those by the least movement, so it can move while trapped electrons stay on some of the same metals. An ionised one often settles at another site, and its main level then includes that move. Annealing, which wasn't done, would let an ionised one find lower sites and the glass close up further about it, and so raise its levels. A hop moves an O or H by over 1.5 Å to another site, or changes what an H is bonded to. It keeps any trapped electrons at every minimum and saddle on its way, and in r²SCAN has a barrier back of at least 0.15 eV. Its barrier is r²SCAN's highest saddle over the start, with no zero-point energy or correction for images. Where it has several, those within 0.1 eV of that one were tested too, and some lower ones, as where its prefactor is large. Its rate adds the waiting time over any of them that lengthens the wait by a quarter or more in some method. An untested one may still be the slowest. A rate is along that one way, and counts no time in any minimum but the start. A hop's end may fall further. A single hop may be undone, so these aren't the activation energies of diffusion. Climbing-image nudged elastic bands (NEBs) ran towards the likeliest neighbouring minima. A saddle was sought at each hump, and any that converged was relaxed down both sides, until saddles, or NEBs with no hump, joined the two ends, or a few rounds had run. The lowest hops found are given, with each sort of end in turn. Rates are from harmonic transition-state theory with quantum modes and no thermal expansion, times Skodje and Truhlar's tunnelling factor for a parabolic barrier. A prefactor is one saddle's rate divided by exp(−barrier/kT), so it includes the zero-point energy, which the barrier leaves out. Every method's rate has r²SCAN's prefactor, in which any other mode within 15 cm⁻¹ of zero counts as 15. The modes are the whole cell's, at the lower cutoff. Structures and charges are r²SCAN's. In, Ga and Zn count as bonded to O within 2.65, 2.35 and 2.5 Å, and to H within 2.45, 2.2 and 2.25. A bond to O is broken or made if it passes that by 0.15 Å on both sides. Coordinates are in Å from the O, the vacant site, the H or the middle of two H.", "film's_making": "The film is modelled by 8 cubic, periodic and stoichiometric cells of 168 atoms, with no surface and no hydrogen of their own. A learned potential cooled each from a melt, at 10 K/ps from 1,900 to 700 K, at no pressure. r²SCAN relaxed the cells to zero pressure, though a cube keeps a shear stress of about 1 GPa, and aged them: it put a vacancy (neutral, and +2) or a proton at each O, or a hydride beside each metal atom, relaxed, undid that and relaxed again, and kept any form that was over 0.04 eV lower with no O–O or metal–metal bond. A wider search can still find lower ones. A sputtered or ALD film isn't made so, and its structure may differ.", "known_errors": "At 34 sites r²SCAN's search was repeated with twice the effort and another seed. Of their 50 lowest barriers, 37 stayed within 0.05 eV. The rest moved by a median of 24%, and three several-fold, mostly as the defect began in another form. At the full cutoff and with opposite finite differences, 12 hops' r²SCAN prefactors moved by 0.08 of a decade (root mean square; 20%), but the harmonic approximation itself wasn't tested. Converged again in cells eight times as large, in r²SCAN at the lower cutoff, 61 barriers moved by 0.10 eV (root mean square; 12% of their mean), and most where the defect rearranges the film widely. Nine more had saddles whose filled level lay over r²SCAN's conduction edge or within 0.3 eV of it, and at least four of those ionised. Even with their electrons kept at the defect, the nine fell by 25% on average (17% in HSE06 at those structures), and two by over 75%. At the same structures, 31 r²SCAN barriers differed in VASP by 0.05 eV (root mean square; 6%). Against the RPA at the same structures, 36 barriers of defects with H were on average 12% lower in r²SCAN, and 7 to 8% in HSE06 and DD-PBE0, while HISS's scattered by 12%. For 24 of bare vacancies, the root mean square difference was 5% in HSE06 and DD-PBE0, 10% in r²SCAN and 14% in HISS. ", "lab_check": "We found no measured barrier or rate that is known to be this defect's, so these values are unchecked. Models of films' anneals and transistors' drift that were built on like calculations have missed their tests against measurements.", "cell": {"atoms": "In12 Ga36 Zn24 O96", "side_Å": 12.82, "film's_density_g/cm³": 5.48}, "site": "cell 1, site 145 (Ga2Zn), an O that was chosen at random, apart from its cell's others", "charges": [{"charge": "+2", "start": {"vacant_O_site_in_the_perfect_film,_which_isn't_the_chosen_one": {"its_metals_(and_how_many_O_each_has)": "Ga at 1.85 Å (4 O), Ga at 1.87 Å (4 O), Ga at 1.94 Å (5 O)", "Bader_charge_e": -1.32, "electron's_potential_energy_over_the_mean_at_O_eV": -0.09}}, "search": "17 relaxations at neighbouring places, 39 NEBs and 39 saddles", "hops": [{"hop": "the vacancy moves", "saddles_on_the_way": 1, "film's_change": {"furthest_move": "O by 1.67 Å", "move_over_0.5_Å": "4 O and 2 Ga", "bonds_broken": "1 In–O, 2 Ga–O and 1 Zn–O", "bonds_made": "1 In–O and 1 Ga–O"}, "saddle": {"its_unstable_mode_moves_most": "O", "moving_O's_metals": "Ga at 1.85 Å (5 O), Ga at 1.87 Å (4 O), Zn at 2.12 Å (4 O)", "atoms_within_3.5_Å_of_the_moving_O_xyz": "O 0.00 0.00 0.00; Ga -1.63 -0.44 -0.75; Ga 1.46 -1.07 0.45; Zn 0.77 1.60 1.17; O 1.68 -0.03 1.92; O -1.54 -2.11 0.44; Ga 1.82 0.95 -1.82; O 1.69 2.15 -0.41; O -2.05 1.17 -1.62; O 2.55 -1.02 -1.15; In -1.24 -1.21 2.43; O -1.60 -1.36 -2.39; O 1.31 -2.86 0.79; O 0.57 0.77 -3.13; O -3.34 0.10 0.27", "imaginary_wavenumber_cm⁻¹": 111}, "end": {"metals_about_the_emptied_site": "InGaZn"}, "end_over_the_start_eV": {"r²SCAN": -0.52, "HSE06": -0.53, "DD-PBE0": -0.57, "HISS": -0.65, "HSE06, relaxed": -0.55}, "barrier_eV": {"r²SCAN": 0.22, "HSE06": 0.26, "DD-PBE0": 0.27, "HISS": 0.29, "HSE06, relaxed": 0.26}, "barrier's_range_across_methods": {"eV": 0.06, "percent_of_their_mean": 25}, "zero-point_change_eV": -0.02, "rates": {"100 °C": {"prefactor_THz": 11.0, "log10_of_the_rate_per_second": {"r²SCAN": 10.1, "HSE06": 9.5, "DD-PBE0": 9.4, "HISS": 9.2, "HSE06, relaxed": 9.5}, "range_in_decades": 0.9}, "250 °C": {"prefactor_THz": 11.0, "log10_of_the_rate_per_second": {"r²SCAN": 10.9, "HSE06": 10.5, "DD-PBE0": 10.4, "HISS": 10.3, "HSE06, relaxed": 10.5}, "range_in_decades": 0.6}, "400 °C": {"prefactor_THz": 11.0, "log10_of_the_rate_per_second": {"r²SCAN": 11.4, "HSE06": 11.1, "DD-PBE0": 11.0, "HISS": 10.9, "HSE06, relaxed": 11.1}, "range_in_decades": 0.5}}}, {"hop": "the vacancy moves", "saddles_on_the_way": 1, "film's_change": {"furthest_move": "O by 2.88 Å", "move_over_0.5_Å": "10 O and 5 Ga", "bonds_broken": "2 In–O, 3 Ga–O and 2 Zn–O", "bonds_made": "2 In–O, 3 Ga–O and 1 Zn–O"}, "saddle": {"its_unstable_mode_moves_most": "O", "moving_O's_metals": "Ga at 1.76 Å (3 O), Ga at 2.03 Å (5 O), Zn at 2.28 Å (5 O), In at 2.41 Å (5 O)", "atoms_within_3.5_Å_of_the_moving_O_xyz": "O 0.00 0.00 0.00; Ga 1.73 0.10 -0.31; Ga -1.47 1.15 0.80; Zn -1.16 -0.17 -1.95; In -0.21 -1.28 2.03; O -2.05 -0.53 1.40; O -1.96 1.61 -0.94; O 2.53 -1.49 -0.27; O -0.59 2.37 1.78; O -0.41 -2.25 -2.02; O 2.80 1.46 -0.42; O 0.53 -3.01 1.26; O -2.75 -1.22 -1.43; O 0.69 0.06 3.41", "imaginary_wavenumber_cm⁻¹": 41}, "end": {"metals_about_the_emptied_site": "In2Ga"}, "end_over_the_start_eV": {"r²SCAN": 0.63, "HSE06": 0.51, "DD-PBE0": 0.48, "HISS": 0.4, "HSE06, relaxed": 0.5}, "barrier_eV": {"r²SCAN": 1.0, "HSE06": 0.97, "DD-PBE0": 0.97, "HISS": 1.01}, "barrier's_range_across_methods": {"eV": 0.04, "percent_of_their_mean": 4}, "zero-point_change_eV": 0.0, "rates": {"100 °C": {"prefactor_THz": 36.0, "log10_of_the_rate_per_second": {"r²SCAN": 0.1, "HSE06": 0.4, "DD-PBE0": 0.4, "HISS": 0.0}, "range_in_decades": 0.5}, "250 °C": {"prefactor_THz": 41.0, "log10_of_the_rate_per_second": {"r²SCAN": 4.0, "HSE06": 4.3, "DD-PBE0": 4.2, "HISS": 3.9}, "range_in_decades": 0.3}, "400 °C": {"prefactor_THz": 44.0, "log10_of_the_rate_per_second": {"r²SCAN": 6.2, "HSE06": 6.4, "DD-PBE0": 6.4, "HISS": 6.1}, "range_in_decades": 0.3}}, "notes": ["At the saddle, a run in relaxed HSE06 failed."]}, {"hop": "the vacancy moves", "saddles_on_the_way": 2, "film's_change": {"furthest_move": "O by 1.73 Å", "move_over_0.5_Å": "5 O, 3 Ga and 1 In", "bonds_broken": "2 In–O, 3 Ga–O and 1 Zn–O", "bonds_made": "2 In–O, 4 Ga–O and 1 Zn–O"}, "saddle": {"its_unstable_mode_moves_most": "O", "moving_O's_metals": "Ga at 1.72 Å (3 O), Ga at 1.91 Å (5 O)", "atoms_within_3.5_Å_of_the_moving_O_xyz": "O 0.00 0.00 0.00; Ga 0.53 1.47 0.71; Ga -0.38 -1.16 -1.47; O 0.59 -2.46 -0.52; O -2.16 -0.76 -1.36; Ga 0.38 -2.49 1.33; O 0.01 1.72 2.43; O 0.18 -0.18 -2.97; O -0.94 -1.68 2.30; Zn -2.70 1.18 -1.12; O 1.48 2.83 0.07; O 2.66 1.05 -1.81; In -1.31 0.16 3.16", "imaginary_wavenumber_cm⁻¹": 73}, "end": {"metals_about_the_emptied_site": "Ga3"}, "end_over_the_start_eV": {"r²SCAN": 0.4, "HSE06": 0.47, "DD-PBE0": 0.48, "HISS": 0.6, "HSE06, relaxed": 0.47}, "barrier_eV": {"r²SCAN": 1.01, "HSE06": 1.09, "DD-PBE0": 1.12, "HISS": 1.23, "HSE06, relaxed": 1.07}, "barrier's_range_across_methods": {"eV": 0.22, "percent_of_their_mean": 20}, "zero-point_change_eV": -0.05, "rates": {"100 °C": {"prefactor_THz": 550.0, "log10_of_the_rate_per_second": {"r²SCAN": 1.1, "HSE06": 0.0, "DD-PBE0": -0.4, "HISS": -1.8, "HSE06, relaxed": 0.3}, "range_in_decades": 2.9}, "250 °C": {"prefactor_THz": 500.0, "log10_of_the_rate_per_second": {"r²SCAN": 5.0, "HSE06": 4.2, "DD-PBE0": 3.9, "HISS": 2.9, "HSE06, relaxed": 4.4}, "range_in_decades": 2.1}, "400 °C": {"prefactor_THz": 480.0, "log10_of_the_rate_per_second": {"r²SCAN": 7.1, "HSE06": 6.5, "DD-PBE0": 6.3, "HISS": 5.5, "HSE06, relaxed": 6.7}, "range_in_decades": 1.6}}}]}, {"charge": "0", "start": {"vacant_O_site_in_the_perfect_film": {"its_metals_(and_how_many_O_each_has)": "Ga at 1.82 Å (4 O), Ga at 1.88 Å (4 O), Zn at 1.94 Å (4 O)", "Bader_charge_e": -1.31, "electron's_potential_energy_over_the_mean_at_O_eV": -0.2}, "trapped_electrons": {"of_the_highest_filled_level": "Ga with 3 O has 28% (and gains 0.90 e), Zn with 3 O has 16% (and gains 0.30 e)", "closest_of_those_metals": "Ga–Zn at 2.46 Å, against 3.42 in the perfect film"}}, "search": "18 relaxations at neighbouring places, 38 NEBs and 36 saddles", "ionising": "It can give electrons to the conduction band. In r²SCAN the lowest such way found has its top 0.98 eV over the start. That is only an upper bound, and has no rate, since the band lies well over its true edge at this k-point. That way is lower than any hop that was found at this charge, so in r²SCAN it would probably ionise first.", "hops": [{"hop": "the vacancy moves", "saddles_on_the_way": 2, "film's_change": {"furthest_move": "O by 1.90 Å", "move_over_0.5_Å": "6 O, 1 In, 4 Ga and 1 Zn", "bonds_broken": "2 In–O, 3 Ga–O and 1 Zn–O", "bonds_made": "3 In–O, 2 Ga–O and 3 Zn–O"}, "saddle": {"its_unstable_mode_moves_most": "O", "moving_O's_metals": "Ga at 1.92 Å (4 O), Zn at 2.05 Å (4 O), Ga at 2.15 Å (4 O), Ga at 2.32 Å (4 O)", "atoms_within_3.5_Å_of_the_moving_O_xyz": "O 0.00 0.00 0.00; Ga 0.85 -1.31 -1.11; Zn -1.13 1.64 -0.47; Ga -1.76 -1.23 -0.05; Ga 1.45 1.54 0.95; O -2.69 0.46 0.09; O 1.49 -0.17 -2.46; O 2.05 -2.12 0.10; O 2.65 0.21 1.39; Ga 2.12 -1.51 1.87; O 0.59 -1.38 2.86; O -1.13 1.98 -2.36; O -2.48 -1.60 1.65; O -1.63 0.98 2.89; O -1.23 3.15 0.79", "imaginary_wavenumber_cm⁻¹": 400}, "end": {"trapped_electrons": {"of_the_highest_filled_level": "Ga with 3 O has 21% (and gains 0.67 e), Ga with 4 O has 18% (and gains 0.50 e)", "closest_of_those_metals": "Ga–Ga at 2.48 Å, against 3.30 in the perfect film"}, "metals_about_the_emptied_site": "Ga2Zn"}, "end_over_the_start_eV": {"r²SCAN": 0.3, "HSE06": 0.29, "DD-PBE0": 0.31, "HISS": 0.43, "HSE06, relaxed": 0.27}, "barrier_eV": {"r²SCAN": 1.97, "HSE06": 2.22, "DD-PBE0": 2.43, "HISS": 2.87, "HSE06, relaxed": 2.21}, "barrier's_range_across_methods": {"eV": 0.89, "percent_of_their_mean": 38}, "zero-point_change_eV": -0.1, "rates": {"100 °C": {"prefactor_THz": 800.0, "log10_of_the_rate_per_second": {"HSE06": -15.1, "DD-PBE0": -17.9, "HISS": -23.8, "HSE06, relaxed": -14.9}, "range_in_decades": 8.9}, "250 °C": {"prefactor_THz": 490.0, "log10_of_the_rate_per_second": {"HSE06": -6.7, "DD-PBE0": -8.7, "HISS": -12.9, "HSE06, relaxed": -6.6}, "range_in_decades": 6.4}, "400 °C": {"prefactor_THz": 400.0, "log10_of_the_rate_per_second": {"HSE06": -2.0, "DD-PBE0": -3.6, "HISS": -6.9, "HSE06, relaxed": -1.9}, "range_in_decades": 4.9}}, "notes": ["At the saddle, in r²SCAN, the highest filled level lies over the conduction edge or within 0.3 eV of it, so in a larger cell the band may take its electrons."]}], "notes": ["The search ended while the defect was still finding lower forms, so few of this one's hops were tried."]}], "note_on_the_runs": "A run of rough relaxations has up to four, with the time of all and the steps of the longest.", "run_times": ["rough r²SCAN relaxations of a search, in our DFT code, 12 runs (167 atoms): 15 to 32 s each on one H200.", "rough r²SCAN bands, with their saddles and descents, in our DFT code, 73 runs (167 atoms): 10 to 66 s each on one H200.", "r²SCAN saddle search and single point, in our DFT code, 3 runs (167 atoms): 15 to 25 s each on one H200.", "single points in HSE06, DD-PBE0, HISS, with the search for lower states, in our DFT code, 6 runs (167 atoms): 38 to 53 s each on one H200.", "HSE06 saddle search and single point, in our DFT code, 2 runs (167 atoms): 26 to 38 s each on one H200.", "r²SCAN relaxation and single point, in our DFT code, 3 runs (167 atoms): 16 to 17 s each on one H200.", "HSE06 relaxation and single point, in our DFT code, 3 runs (167 atoms): 21 to 25 s each on one H200.", "the whole cell's rough r²SCAN force constants, by finite differences, in our DFT code, 4 runs (167 atoms): 153 to 189 s each on one H200.", "rough r²SCAN bands, with their saddles and descents, in our DFT code, 4 runs (167 atoms): 255 to 1,158 s each on 8 vCPUs (Intel Xeon).", "r²SCAN saddle search and single point, in our DFT code, 2 runs (167 atoms): 573 to 885 s each on 8 vCPUs (Intel Xeon).", "single points in HSE06, DD-PBE0, HISS, with the search for lower states, in our DFT code, 2 runs (167 atoms): 42 to 136 s each on one H100.", "HSE06 saddle search and single point, in our DFT code (167 atoms): 34 s on one H100.", "r²SCAN relaxation and single point, in our DFT code (167 atoms): 368 s on 8 vCPUs (Intel Xeon).", "HSE06 relaxation and single point, in our DFT code (167 atoms): 23 s on one H100.", "the whole cell's rough r²SCAN force constants, by finite differences, in our DFT code, 2 runs (167 atoms): 188 to 206 s each on one H100."]}